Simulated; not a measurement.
{"series": "Adsorption of WF6 on bixbyite Y₂O₃(111)", "what_changes": "how the surface is ended", "about": "These values are gathered from the members' own records, and the series may have further members that aren't given here. A pair of members is compared in the methods that have both. The methods disagree on it if two put it in opposite orders, each by more than any stated margin, and it's otherwise too close to tell if one is within that margin. Signs are counted likewise. A percentage is null where the mean size is within the margin. Agreement between methods doesn't show that they're right.", "quantities": [{"quantity": "adsorption energy, in eV", "methods_and_checks": ["Plane-wave PAW DFT, with one adsorbate in a periodic slab's cell. A learned potential proposed the poses, r²SCAN+rVV10 relaxed the best, and the other functionals took its lowest structure, which they relaxed again on metals and left as it was elsewhere, so another form may be lower in them. Each value is for the lowest structure found in which the adsorbate stays whole, counted from the clean slab and the free adsorbate, and is negative for binding. A member that reacted in every start, or in effect in its lowest structure, is missing. Reactions weren't searched for and no barrier was calculated, so a member with no remark on a lower product may be only metastable too. Members can also differ in their cell, as each one's coverage shows, and unlike surfaces in their slab's thickness and in how fully they're ended."], "members": [{"member": "bare bixbyite Y₂O₃(111)", "note": "0.5 per nm²; W bonded to the surface's O at 1.84 Å; its class is unchecked against measurements", "r²SCAN+rVV10": -3.22, "rev-vdW-DF2": -2.74, "RPBE-D3": -2.38, "HSE06-D3": -3.25, "ωB97M-V": -3.26}, {"member": "fluorinated bixbyite Y₂O₃(111), with 3.1 bridging F per nm²", "note": "0.5 per nm²; W bonded to the surface's O at 1.83 Å; its class is unchecked against measurements", "r²SCAN+rVV10": -2.86, "rev-vdW-DF2": -2.24, "RPBE-D3": -1.6, "HSE06-D3": -2.79, "ωB97M-V": -2.83}, {"member": "fluorinated bixbyite Y₂O₃(111), with 9.3 F per nm²", "note": "0.5 per nm²; W bonded to the surface's O at 1.85 Å; its class is unchecked against measurements", "r²SCAN+rVV10": -2.46, "rev-vdW-DF2": -1.83, "RPBE-D3": -1.16, "HSE06-D3": -2.38, "ωB97M-V": -2.5}, {"member": "hydroxylated bixbyite Y₂O₃(111), with 3.1 bridging OH per nm²", "note": "0.5 per nm²; W bonded to the surface's O at 1.74 Å, with 2 Y–O and 1 O–H bonds of the slab opened; its class is unchecked against measurements", "r²SCAN+rVV10": -3.72, "rev-vdW-DF2": -3.15, "RPBE-D3": -2.71, "HSE06-D3": -3.76, "ωB97M-V": -3.8}], "agreement": {"margin": 0.05, "all methods": {"on_each_member's_sign": {"agree": 4, "disagree": 0}, "on_each_pair's_order": {"agree": 6, "disagree": 0}}, "rev-vdW-DF2 against r²SCAN+rVV10": {"on_each_member's_sign": {"agree": 4, "disagree": 0}, "on_each_pair's_order": {"agree": 6, "disagree": 0}, "mean_difference": 0.575, "mean_absolute_difference_as_percent_of_the_mean_size": 18.8, "mean_absolute_difference_in_changes_between_members_as_percent_of_their_mean_size": 12.1}, "RPBE-D3 against r²SCAN+rVV10": {"on_each_member's_sign": {"agree": 4, "disagree": 0}, "on_each_pair's_order": {"agree": 6, "disagree": 0}, "mean_difference": 1.1, "mean_absolute_difference_as_percent_of_the_mean_size": 36.0, "mean_absolute_difference_in_changes_between_members_as_percent_of_their_mean_size": 39.4}, "HSE06-D3 against r²SCAN+rVV10": {"on_each_member's_sign": {"agree": 4, "disagree": 0}, "on_each_pair's_order": {"agree": 6, "disagree": 0}, "mean_difference": 0.02, "mean_absolute_difference_as_percent_of_the_mean_size": 1.8, "mean_absolute_difference_in_changes_between_members_as_percent_of_their_mean_size": 11.1}, "ωB97M-V against r²SCAN+rVV10": {"on_each_member's_sign": {"agree": 4, "disagree": 0}, "on_each_pair's_order": {"agree": 6, "disagree": 0}, "mean_difference": -0.0325, "mean_absolute_difference_as_percent_of_the_mean_size": 1.5, "mean_absolute_difference_in_changes_between_members_as_percent_of_their_mean_size": 8.0}}}]}